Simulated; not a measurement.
{"property": "nucleation of a metal on a surface: a small cluster, flat against heaped", "metal": "Ni", "atoms": 2, "substrate": "bare GaN(10-10)", "series": ["Ni clusters on bare GaN(10-10), by the number of atoms", "Clusters of 2 atoms on bare GaN(10-10), by the metal", "Clusters of 2 Ni atoms, by the substrate"], "slab": "The slab was cut from the bulk crystal, with 4 bilayers and a bare, relaxed back. The lowest 2 are held. Its cell has 96 atoms.", "method": "Plane-wave PAW DFT, with a dipole correction, a 2×2 k-mesh and 0.03 eV of Gaussian smearing, from which the energies are extrapolated to none. r²SCAN+rVV10 (cutoff 510 eV) chose the structures. PBEsol (510 eV) and rev-vdW-DF2 (510 eV) relaxed those again wherever they give a value, with no wider search. All are on r²SCAN+rVV10's lattice. HSE06+D3(BJ) (510 eV) gives single points on r²SCAN+rVV10's structures. In the DFT code each final energy had a search for lower electronic states with collinear spins, which doesn't try every magnetic order. There is no spin–orbit, zero-point or thermal term, and no vibrations were calculated. The free atom is in each method's lowest state, which needn't be the real atom's.", "search": "The learned potentials PET-MAD-S v1.6.0 and PET-OMat-S v1.0.0 (with D3) and a third one relaxed 350 random, grown and altered starts, and any that split or came within 4.3 Å of its periodic image was dropped. r²SCAN+rVV10 at 450 eV on a 1×1 k-mesh shifted off Γ began to relax 11 of their low structures, and went on with 5, of which 1 had the full settings. A potential also chose some of the relaxations' steps, but every structure here ends on DFT's own forces (at most 0.06 eV/Å, or 0.08 in the other relaxed methods).", "definitions": "A cluster is heaped if an atom sits on top of others, or stands over 1.2 Å above one and clearly further from the slab, so an upright one counts. Any other is called flat, and can be tilted, puckered or even three-dimensional. Either may be a saddle. One under which a bond of the slab has parted counts apart, as reacted. Reactions, alloying and defects weren't searched for. But for their difference, the energies are of the lower of flat and heaped, and a positive binding is a gain.", "known_errors": "This method missed our own marks against measurements. In r²SCAN+rVV10, dimers' binding on metals had a median error of 47% (0.09 eV; always guessing the measured median gives 34%), too strong in 6 of 14, with the right sign in 10 of 11 changes over 0.1 eV. Lone atoms' binding, nearly all on metals, had a median error of 26% (0.53 eV; always guessing the measured median gives 15%), too strong in 21 of 26, with the right sign in 48 of 62 changes over 0.1 eV. Whether the flat cluster of six is the lower gave the observed wetting in 50 of 59 pairs, and wrongly said 'wets' in 9 and 'does not wet' in 0, while guessing that metals alone are wetted gets 50. No nitride, silica or passivated face was among these. A search of twice the effort from another seed, on 25 random pairs of this sort, ended over 0.1 eV lower for 8 of 129 structures and as much higher for 1 (by at most 1.2 eV, or 11% of that one's binding against free atoms). It found 6 forms that the first hadn't, and missed 3. With a denser mesh (and a metal one layer thicker) or a wider sheet, the binding per atom of 12 clusters of four against free atoms moved by at most 0.09 eV (2%). Heaped less flat moved by at most 0.11 eV (10% of its mean size), but for one case whose new search missed the lowest heap, by 2.0 eV.", "doubts": ["Some of these results are doubtful; see the notes after them."], "energies_eV": {"binding per atom, against lone adatoms": {"r²SCAN+rVV10": 0.68, "PBEsol": 0.55, "rev-vdW-DF2": 0.47, "HSE06+D3(BJ)": 0.46}, "binding of the last atom, against a lone adatom": {"r²SCAN+rVV10": 1.35, "PBEsol": 1.1, "rev-vdW-DF2": 0.94, "HSE06+D3(BJ)": 0.92}, "energy per atom over the bulk metal": {"r²SCAN+rVV10": 1.39, "PBEsol": 1.64, "rev-vdW-DF2": 1.38}, "binding per atom, against free atoms": {"r²SCAN+rVV10": 3.46, "PBEsol": 3.82, "rev-vdW-DF2": 3.5, "HSE06+D3(BJ)": 2.93}}, "agreement_on_the_sign": {"binding per atom, against lone adatoms": "all 4 methods agree"}, "forms_not_found": {"heaped": "Of the heaped structures that r²SCAN+rVV10 followed, 4 became flat."}, "structures_in_r²SCAN+rVV10": {"surface_cell_ang": [[10.85, 0.0], [-4.94, 9.09]], "flat": {"shape": "a line", "raised_atoms": 0, "distances_between_neighbours_ang": [2.29], "each_atom's_nearest_in_the_slab_ang": ["N 1.91", "N 1.91"], "heights_over_the_clean_slab's_highest_atom_but_H_ang": [1.44, 1.44], "largest_move_of_a_slab_atom_but_H_ang": 0.32, "bader_charge_e": 0.36, "atoms'_Hirshfeld_moments_muB": [1.1, 1.1], "moment_of_the_cell_muB": 2.0, "highest_filled_and_lowest_empty_level_on_the_mesh_from_the_vacuum_eV": [-4.91, -3.71], "binding_within_the_cluster_lifted_off_and_frozen_eV": 1.96, "binding_of_that_frozen_cluster_to_the_slab_eV": 4.96, "distance_to_its_periodic_image_ang": 8.9, "atoms_from_its_middle_ang": ["Ni 1.01 0.55 0.00", "Ni -1.01 -0.55 0.00"], "nearest_slab_atoms_ang": ["N -0.81 -1.82 -1.41", "N 1.97 -0.31 -1.41", "Ga 0.39 2.49 -1.41", "Ga -2.30 1.02 -1.41", "Ga 0.27 -0.50 -2.39", "N -0.64 1.18 -2.45", "Ga 3.12 1.01 -2.27", "Ga -2.55 -2.06 -2.27", "N 2.16 2.68 -2.32", "N -3.42 -0.35 -2.32"]}}, "states_in_HSE06+D3(BJ)": {"flat": {"moment_of_the_cell_muB": 2.0, "highest_filled_and_lowest_empty_level_on_the_mesh_from_the_vacuum_eV": [-4.91, -3.12]}, "clean slab": {"band_edges_from_the_vacuum_on_a_2x2_mesh_through_Gamma_eV": [-6.27, -3.46]}}, "lone_adatom": {"binding_against_the_free_atom_eV": {"r²SCAN+rVV10": 2.78, "PBEsol": 3.27, "rev-vdW-DF2": 3.03, "HSE06+D3(BJ)": 2.47}, "in_r²SCAN+rVV10": {"each_atom's_nearest_in_the_slab_ang": ["N 1.84"], "heights_over_the_clean_slab's_highest_atom_but_H_ang": [1.44], "largest_move_of_a_slab_atom_but_H_ang": 0.36, "bader_charge_e": 0.22, "atoms'_Hirshfeld_moments_muB": [0.3], "moment_of_the_cell_muB": 0.0, "highest_filled_and_lowest_empty_level_on_the_mesh_from_the_vacuum_eV": [-4.66, -3.92]}}, "free_atom's_unpaired_electrons": {"r²SCAN+rVV10": 2.0, "PBEsol": 2.0, "rev-vdW-DF2": 2.0, "HSE06+D3(BJ)": 2.0}, "bulk_metal_cohesive_energy_eV": {"r²SCAN+rVV10": 4.85, "PBEsol": 5.46, "rev-vdW-DF2": 4.88}, "clean_slab_in_r²SCAN+rVV10": {"band_edges_from_the_vacuum_on_a_2x2_mesh_through_Gamma_eV": [-5.87, -3.91]}, "notes_on_the_results": {"doubts": ["The program questioned the state or energy of the free atom in rev-vdW-DF2 (unconfirmed_state)."]}, "run_times": ["relaxations with a learned potential, and not DFT, 5 runs (97 to 98 atoms): 1 to 6 s each on one shared H100.", "search for a cluster's structures on the learned potential PET-MAD-S v1.6.0, 2 runs (97 to 98 atoms): 185 to 270 s each on 8 vCPUs (AMD EPYC, Intel Xeon).", "search for a cluster's structures on the learned potential PET-OMat-S v1.0.0, 2 runs (97 to 98 atoms): 135 to 436 s each on 8 vCPUs (AMD EPYC).", "r²SCAN+rVV10 points of a first look at a cluster, in the DFT code, 9 runs (97 to 98 atoms): 112 to 302 s each on 8 vCPUs (AMD EPYC, AMD EPYC 9755).", "r²SCAN+rVV10 points of a first look at a cluster (first steps chosen on PET-MAD-S v1.6.0, corrected to them), in the DFT code, 4 runs (97 to 98 atoms): 160 to 354 s each on 8 vCPUs (AMD EPYC, AMD EPYC 9755).", "r²SCAN+rVV10 points of a first look at a cluster (first steps chosen on PET-OMat-S v1.0.0, corrected to them), in the DFT code, 6 runs (97 to 98 atoms): 350 to 582 s each on 8 vCPUs (AMD EPYC, AMD EPYC 9755).", "r²SCAN+rVV10 points that relax a cluster, in the DFT code, 2 runs (97 to 98 atoms): 27 to 114 s each on 8 vCPUs (AMD EPYC, AMD EPYC 9755).", "r²SCAN+rVV10 points that relax a cluster (first steps chosen on PET-OMat-S v1.0.0, corrected to them), in the DFT code, 5 runs (97 to 98 atoms): 109 to 4,412 s each on 8 vCPUs (AMD EPYC, AMD EPYC 9755, Intel Xeon).", "r²SCAN+rVV10 points that relax a cluster, with the search for lower states, in the DFT code, 2 runs (97 to 98 atoms): 316 to 753 s each on 16 vCPUs (AMD EPYC, Intel Xeon).", "PBEsol points that relax a cluster, with the search for lower states, in the DFT code (98 atoms): 239 s on 16 vCPUs (AMD EPYC).", "rev-vdW-DF2 points that relax a cluster, with the search for lower states, in the DFT code (98 atoms): 283 s on 16 vCPUs (Intel Xeon).", "HSE06+D3(BJ) single point of a cluster on its slab, with the search for lower states, in the DFT code, 2 runs (97 to 98 atoms): 2,106 to 4,806 s each on 32 vCPUs (AMD EPYC 9755).", "r²SCAN+rVV10 single points of a cluster lifted off its slab, with the search for lower states, in the DFT code (2 atoms): 448 s on 8 vCPUs (AMD EPYC 9755).", "r²SCAN+rVV10 relaxation of a clean slab (96 atoms): 117 s on 16 vCPUs (AMD EPYC).", "test of whether clusters break a slab's bonds, on the learned potential PET-MAD-S v1.6.0 (100 atoms): 182 s on 4 vCPUs (AMD EPYC).", "test of whether clusters break a slab's bonds, on the learned potential PET-OMat-S v1.0.0 (100 atoms): 111 s on 4 vCPUs (AMD EPYC).", "drawing of a cluster's random starts, 14 runs (97 to 102 atoms): 2 to 4 s each on 4 vCPUs (AMD EPYC, Intel Xeon).", "r²SCAN+rVV10 points that relax a cluster (first steps chosen on PET-MAD-S v1.6.0, corrected to them), in the DFT code (97 atoms): 231 s on 8 vCPUs (AMD EPYC).", "r²SCAN+rVV10 points that relax a cluster, with the search for lower states (first steps chosen on PET-OMat-S v1.0.0, corrected to them), in the DFT code (97 atoms): 448 s on 16 vCPUs (AMD EPYC).", "PBEsol relaxation of a clean slab, 2 runs (96 atoms): 19 to 77 s each on 16 vCPUs (AMD EPYC).", "PBEsol points that relax a cluster, with the search for lower states (first steps chosen on PET-OMat-S v1.0.0, corrected to them), in the DFT code (97 atoms): 245 s on 16 vCPUs (AMD EPYC).", "rev-vdW-DF2 relaxation of a clean slab, 2 runs (96 atoms): 31 to 127 s each on 16 vCPUs (AMD EPYC).", "rev-vdW-DF2 points that relax a cluster, with the search for lower states (first steps chosen on PET-OMat-S v1.0.0, corrected to them), in the DFT code (97 atoms): 275 s on 16 vCPUs (AMD EPYC 9R45).", "r²SCAN+rVV10 single point of a clean slab, with the search for lower states, in the DFT code (96 atoms): 79 s on 16 vCPUs (AMD EPYC).", "r²SCAN+rVV10 states of a free atom in the DFT code (1 atoms): 150 s on 8 vCPUs (AMD EPYC).", "r²SCAN+rVV10 relaxation of a bulk metal in the DFT code (1 atoms): 9 s on 8 vCPUs (AMD EPYC).", "r²SCAN+rVV10 single point of a clean slab, for its band edges, in the DFT code (96 atoms): 9 s on one H200.", "PBEsol single point of a clean slab, with the search for lower states, in the DFT code (96 atoms): 59 s on 16 vCPUs (AMD EPYC).", "PBEsol states of a free atom in the DFT code (1 atoms): 27 s on 8 vCPUs (AMD EPYC).", "PBEsol relaxation of a bulk metal in the DFT code (1 atoms): 9 s on 8 vCPUs (AMD EPYC).", "rev-vdW-DF2 single point of a clean slab, with the search for lower states, in the DFT code (96 atoms): 70 s on 16 vCPUs (AMD EPYC).", "rev-vdW-DF2 states of a free atom in the DFT code (1 atoms): 324 s on 8 vCPUs (AMD EPYC).", "rev-vdW-DF2 relaxation of a bulk metal in the DFT code (1 atoms): 10 s on 8 vCPUs (AMD EPYC).", "HSE06+D3(BJ) single point of a clean slab, with the search for lower states, in the DFT code (96 atoms): 40 s on one H100.", "HSE06+D3(BJ) states of a free atom in the DFT code (1 atoms): 253 s on 8 vCPUs (AMD EPYC).", "HSE06+D3(BJ) single point of a clean slab, for its band edges, in the DFT code (96 atoms): 11 s on one H100."]}